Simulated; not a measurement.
{"material": "P6₃/mmc GaSe(0001) on I-42d CuInTe₂(001)", "family": "junctions of semiconductors and insulators", "design": {"substrate": "CuInTe2", "film": "GaSe P6_3/mmc", "fit": 1}, "method": "One abrupt interface between two stoichiometric slabs in vacuum, at 0 K, with the film strained to the substrate. Indices are on the axes of each space group's standard setting. Each crystal was relaxed beforehand in r²SCAN+rVV10 in VASP. The learned potential PET-MAD ranked its faces and endings, and with D3 chose the arrangement, and but for magnetic metals and some other magnets set the film's thinning and inner displacements and each slab's far face, which DFT holds as they are. r²SCAN+rVV10 in our DFT code (PAW, 480 eV, dipole correction) relaxed up to 6 Å on each side of the interface, and the same atoms of each slab alone, for up to three pairs of endings. The values are those of the pair with the highest work of separation less the cost of its two cuts, which is the potential's less what the bare slabs gain in DFT. Band edges are those of the unstrained bulk crystals in HSE06, plus any spin–orbit shift from r²SCAN in VASP, lined up by the atoms' potentials in each slab's middle, and followed to the interface along any field there.", "check_against_measurements": {"summary": "The valence offsets were compared with published measurements on 103 pairs, whatever face was measured, and the conduction offsets on 40, many of them derived from measured gaps. They were 0.91 and 0.93 eV off (root mean square). Half of the valence offsets were within 0.38 eV, but 19 missed by over 1 eV, and the worst by 3.9 eV. Sorted afterwards, those with a face that is said to be made neutral by a partly filled plane, or with a warning of a field, did no better than predicting no change, and those with a gap of over 6 eV were about 1.2 eV off. The work and the dipole are unchecked. About a fifth of the library was added after this comparison: most of its magnets, ordered alloys and semimetals, every crystal of over 24 atoms, and those with Pr, Nd or a noble gas.", "properties": {"valence offset": {"bar": "missed, with a mean error in a change of 0.92 eV, against a bar of 0.35 and 1.76 for predicting no change", "least_change_taken_as_resolved": "0.95 eV"}, "conduction offset": {"bar": "missed, with a mean error in a change of 0.70 eV, against a bar of 0.35 and 1.42 for predicting no change", "least_change_taken_as_resolved": "0.95 eV"}}}, "known_limit": "An outer plane is only partly filled on CuInTe₂(001) (which keeps Te of a plane of Te₂). Such a face's bare levels may be far from a real surface's, and so may the line-up where the crystals hardly bond. The comparison with measurements didn't count these among its partly filled polar planes. Our DFT code often warns that a k-mesh, which is shifted off Γ, lacks the crystal's symmetry. For 107 bulk crystals with that warning, the HSE06 gaps were within 0.1 eV of VASP's. Its effect on the slabs is untested.", "warnings": ["Nothing tests whether the two crystals would react, or whether this interface could be grown. Other faces, endings or oxygen contents can give very different values."], "substrate": {"formula": "CuInTe2", "space_group": "I-42d", "lattice_lengths_A": [6.209, 6.209, 12.407], "face": "(001)", "cells_in_the_ending": 1, "outer_planes_before_relaxing": "Te, CuIn at 1.6 Å", "hse06_gap_eV": 0.83, "r2scan_rvv10_gap_without_spin_orbit_coupling_eV": 0.46, "spin_orbit_coupling_included": true, "bare_ionisation_energy_eV": 5.65, "bare_electron_affinity_eV": 4.82}, "film": {"formula": "GaSe", "space_group": "P6_3/mmc", "lattice_lengths_A": [3.757, 3.757, 16.024], "face": "(0001)", "cells_in_the_ending": 1, "outer_planes_before_relaxing": "Se, Ga at 1.2 Å", "note": "The lattice lengths are the unstrained crystal's, and the bare levels the strained film's.", "hse06_gap_eV": 1.79, "r2scan_rvv10_gap_without_spin_orbit_coupling_eV": 1.41, "spin_orbit_coupling_included": true, "bare_ionisation_energy_eV": 5.37, "bare_electron_affinity_eV": 3.57}, "fit": "10 cells of GaSe(0001) on 3 of CuInTe₂(001), with [1-100] along [100], in 115.6 Å² and 216 atoms; the film is strained by −0.9% and −4.6% in the plane and +1.6% along its normal", "values": {"valence_offset_eV": 0.23, "conduction_offset_eV": 1.2, "work_of_separation_J_per_m2": 0.14, "shortest_distance_across_A": 3.59, "interface_dipole_eV": -0.05, "alignment": "staggered (type II), with the lower conduction edge in CuInTe₂ and the higher valence edge in GaSe"}, "standard_errors": {}, "definitions": {"valence_offset_eV": "The film's valence edge less the substrate's.", "conduction_offset_eV": "The film's conduction edge less the substrate's.", "work_of_separation_J_per_m2": "The energy to part the interface into two relaxed slabs, with the film still strained.", "shortest_distance_across_A": "The shortest distance between an atom of the substrate and one of the film.", "interface_dipole_eV": "How far joining raises the film's levels against the substrate's, from where a common vacuum level puts them."}, "search": ["the learned potential PET-MAD, with D3's dispersion, relaxed 32 placings, and has a work of separation of 0.14 J/m² for this one", "CuInTe₂ ends, before relaxing and in one cell of its face, in Te, CuIn at 1.6 Å", "GaSe ends, before relaxing and in one cell of its face, in Se, Ga at 1.2 Å"], "other_endings": [], "bonding": "shortest distance across 3.59 Å (Se–Te, the film's atom first); contacts within 1.17 times their covalent radii and 0.7 Å of both atoms' shortest: none", "structure": {"cell_A": [[6.209, 0.0, 0.0], [0.0, 18.626, 0.0], [0.0, 0.0, 64.0]], "symbols": "Te Cu In Te Te Cu In Te Te Cu In Te Te Cu In Te Te Cu In Te Te Cu In Te Te Cu In Te Te Cu In Te Te Cu In Te Te Cu In Te Te Cu In Te Te Cu In Te Te Cu In Te Te Cu In Te Te Cu In Te Te Cu In Te Te Cu In Te Te Cu In Te Te Cu In Te Te Cu In Te Te Cu In Te Te Cu In Te Te Cu In Te Te Cu In Te Se Ga Ga Se Se Ga Ga Se Se Ga Ga Se Se Ga Ga Se Se Ga Ga Se Se Ga Ga Se Se Ga Ga Se Se Ga Ga Se Se Ga Ga Se Se Ga Ga Se Se Ga Ga Se Se Ga Ga Se Se Ga Ga Se Se Ga Ga Se Se Ga Ga Se Se Ga Ga Se Se Ga Ga Se Se Ga Ga Se Se Ga Ga Se Se Ga Ga Se Se Ga Ga Se Se Ga Ga Se Se Ga Ga Se Se Ga Ga Se Se Ga Ga Se Se Ga Ga Se Se Ga Ga Se Se Ga Ga Se Se Ga Ga Se Se Ga Ga Se", "substrate_atoms": 96, "positions_from_the_learned_potential_A": [[1.67, 4.45, 7.0], [0.49, 3.67, 9.03], [2.63, 5.71, 9.12], [4.74, 4.44, 10.49], [1.56, 1.75, 10.44], [3.12, 3.09, 12.01], [0.0, 6.25, 12.06], [4.44, 1.55, 13.59], [1.76, 4.66, 13.59], [3.1, 6.21, 15.14], [6.21, 3.1, 15.14], [1.55, 1.34, 16.69], [4.66, 4.87, 16.69], [6.21, 6.21, 18.24], [3.1, 3.1, 18.24], [1.34, 4.66, 19.79], [4.87, 1.55, 19.79], [6.21, 3.1, 21.34], [3.1, 6.21, 21.34], [4.66, 4.44, 22.89], [1.55, 1.76, 22.89], [3.1, 3.1, 24.44], [6.21, 6.21, 24.44], [4.44, 1.55, 25.99], [1.76, 4.66, 25.99], [3.09, 6.2, 27.57], [0.0, 3.14, 27.52], [1.46, 1.31, 29.1], [4.62, 4.82, 29.15], [5.71, 0.52, 30.56], [3.59, 2.55, 30.46], [4.66, 1.42, 32.61], [1.67, 10.66, 7.0], [0.49, 9.88, 9.03], [2.63, 11.92, 9.12], [4.74, 10.65, 10.49], [1.56, 7.95, 10.44], [3.12, 9.3, 12.01], [0.0, 12.46, 12.06], [4.44, 7.76, 13.59], [1.76, 10.87, 13.59], [3.1, 12.42, 15.14], [6.21, 9.31, 15.14], [1.55, 7.55, 16.69], [4.66, 11.08, 16.69], [6.21, 12.42, 18.24], [3.1, 9.31, 18.24], [1.34, 10.87, 19.79], [4.87, 7.76, 19.79], [6.21, 9.31, 21.34], [3.1, 12.42, 21.34], [4.66, 10.65, 22.89], [1.55, 7.97, 22.89], [3.1, 9.31, 24.44], [6.21, 12.42, 24.44], [4.44, 7.76, 25.99], [1.76, 10.87, 25.99], [3.09, 12.41, 27.56], [6.21, 9.35, 27.51], [1.43, 7.51, 29.08], [4.62, 11.04, 29.12], [5.66, 6.75, 30.55], [3.56, 8.77, 30.4], [4.61, 7.68, 32.58], [1.67, 16.86, 7.0], [0.49, 16.09, 9.03], [2.63, 18.13, 9.12], [4.74, 16.86, 10.49], [1.56, 14.16, 10.44], [3.12, 15.51, 12.01], [0.0, 0.04, 12.06], [4.44, 13.97, 13.59], [1.76, 17.07, 13.59], [3.1, 18.63, 15.14], [6.21, 15.52, 15.14], [1.55, 13.76, 16.69], [4.66, 17.29, 16.69], [6.21, 18.63, 18.24], [3.1, 15.52, 18.24], [1.34, 17.07, 19.79], [4.87, 13.97, 19.79], [6.21, 15.52, 21.34], [3.1, 18.63, 21.34], [4.66, 16.86, 22.89], [1.55, 14.18, 22.89], [3.1, 15.52, 24.44], [6.21, 18.63, 24.44], [4.44, 13.97, 25.99], [1.76, 17.07, 25.99], [3.1, 18.61, 27.57], [0.0, 15.56, 27.52], [1.46, 13.73, 29.09], [4.63, 17.24, 29.14], [5.69, 12.93, 30.53], [3.59, 14.97, 30.44], [4.66, 13.84, 32.59], [5.93, 7.8, 57.0], [0.73, 9.67, 55.79], [0.72, 9.67, 53.36], [5.93, 7.81, 52.16], [0.71, 9.67, 48.85], [5.91, 7.81, 47.65], [5.91, 7.81, 45.22], [0.71, 9.67, 44.01], [5.92, 7.81, 40.71], [0.72, 9.67, 39.51], [0.72, 9.68, 37.08], [5.93, 7.8, 35.91], [5.93, 11.53, 57.0], [0.73, 13.39, 55.79], [0.72, 13.4, 53.36], [5.93, 11.53, 52.16], [0.71, 13.39, 48.85], [5.91, 11.53, 47.65], [5.91, 11.53, 45.22], [0.71, 13.4, 44.01], [5.92, 11.53, 40.71], [0.72, 13.39, 39.51], [0.71, 13.39, 37.08], [5.91, 11.53, 35.86], [2.82, 9.67, 57.0], [3.83, 11.53, 55.79], [3.83, 11.53, 53.36], [2.82, 9.67, 52.16], [3.82, 11.53, 48.85], [2.81, 9.67, 47.65], [2.81, 9.67, 45.22], [3.82, 11.53, 44.01], [2.82, 9.67, 40.71], [3.83, 11.53, 39.5], [3.82, 11.53, 37.07], [2.81, 9.67, 35.86], [5.93, 15.26, 57.0], [0.73, 17.12, 55.79], [0.72, 17.12, 53.36], [5.93, 15.26, 52.16], [0.71, 17.12, 48.85], [5.91, 15.26, 47.65], [5.91, 15.26, 45.22], [0.71, 17.12, 44.01], [5.92, 15.26, 40.71], [0.72, 17.12, 39.51], [0.72, 17.12, 37.08], [5.92, 15.26, 35.89], [2.82, 13.39, 57.0], [3.83, 15.25, 55.79], [3.83, 15.26, 53.36], [2.82, 13.4, 52.16], [3.82, 15.26, 48.85], [2.81, 13.39, 47.65], [2.81, 13.4, 45.22], [3.82, 15.26, 44.01], [2.82, 13.4, 40.71], [3.82, 15.26, 39.5], [3.81, 15.26, 37.07], [2.8, 13.39, 35.88], [5.93, 0.35, 57.0], [0.73, 2.22, 55.79], [0.72, 2.22, 53.36], [5.93, 0.36, 52.16], [0.71, 2.22, 48.85], [5.91, 0.36, 47.65], [5.91, 0.36, 45.22], [0.71, 2.22, 44.01], [5.92, 0.36, 40.71], [0.72, 2.22, 39.51], [0.71, 2.23, 37.07], [5.92, 0.35, 35.88], [2.82, 17.12, 57.0], [3.83, 0.35, 55.79], [3.83, 0.36, 53.36], [2.82, 17.12, 52.16], [3.82, 0.36, 48.85], [2.81, 17.12, 47.65], [2.81, 17.12, 45.22], [3.82, 0.36, 44.01], [2.82, 17.12, 40.71], [3.82, 0.36, 39.5], [3.81, 0.35, 37.07], [2.81, 17.12, 35.86], [5.93, 4.08, 57.0], [0.73, 5.94, 55.79], [0.72, 5.94, 53.36], [5.93, 4.08, 52.16], [0.71, 5.94, 48.85], [5.91, 4.08, 47.65], [5.91, 4.08, 45.22], [0.71, 5.95, 44.01], [5.92, 4.08, 40.71], [0.72, 5.94, 39.51], [0.72, 5.93, 37.09], [5.91, 4.09, 35.86], [2.82, 2.22, 57.0], [3.83, 4.08, 55.79], [3.83, 4.08, 53.36], [2.82, 2.22, 52.16], [3.82, 4.08, 48.85], [2.81, 2.22, 47.65], [2.81, 2.22, 45.22], [3.82, 4.08, 44.01], [2.82, 2.22, 40.71], [3.83, 4.08, 39.5], [3.82, 4.08, 37.07], [2.8, 2.22, 35.87], [2.82, 5.94, 57.0], [3.83, 7.8, 55.79], [3.83, 7.81, 53.36], [2.82, 5.94, 52.16], [3.82, 7.81, 48.85], [2.81, 5.94, 47.65], [2.81, 5.95, 45.22], [3.82, 7.81, 44.01], [2.82, 5.94, 40.71], [3.82, 7.81, 39.51], [3.81, 7.81, 37.07], [2.81, 5.94, 35.87]], "relaxed_positions_A": [[1.67, 4.45, 7.0], [0.49, 3.67, 9.03], [2.63, 5.71, 9.12], [4.74, 4.44, 10.49], [1.56, 1.75, 10.44], [3.12, 3.09, 12.01], [0.0, 6.25, 12.06], [4.44, 1.55, 13.59], [1.76, 4.66, 13.59], [3.1, 6.21, 15.14], [6.21, 3.1, 15.14], [1.55, 1.34, 16.69], [4.66, 4.87, 16.69], [6.21, 6.21, 18.24], [3.1, 3.1, 18.24], [1.34, 4.66, 19.79], [4.87, 1.55, 19.79], [6.21, 3.1, 21.34], [3.1, 6.21, 21.34], [4.66, 4.44, 22.89], [1.55, 1.76, 22.89], [3.1, 3.1, 24.44], [6.21, 6.21, 24.44], [4.44, 1.55, 25.99], [1.76, 4.66, 25.99], [3.08, 6.2, 27.56], [-0.01, 3.15, 27.53], [1.47, 1.33, 29.09], [4.61, 4.85, 29.14], [5.72, 0.52, 30.52], [3.57, 2.59, 30.5], [4.66, 1.39, 32.59], [1.67, 10.66, 7.0], [0.49, 9.88, 9.03], [2.63, 11.92, 9.12], [4.74, 10.65, 10.49], [1.56, 7.95, 10.44], [3.12, 9.3, 12.01], [0.0, 12.46, 12.06], [4.44, 7.76, 13.59], [1.76, 10.87, 13.59], [3.1, 12.42, 15.14], [6.21, 9.31, 15.14], [1.55, 7.55, 16.69], [4.66, 11.08, 16.69], [6.21, 12.42, 18.24], [3.1, 9.31, 18.24], [1.34, 10.87, 19.79], [4.87, 7.76, 19.79], [6.21, 9.31, 21.34], [3.1, 12.42, 21.34], [4.66, 10.65, 22.89], [1.55, 7.97, 22.89], [3.1, 9.31, 24.44], [6.21, 12.42, 24.44], [4.44, 7.76, 25.99], [1.76, 10.87, 25.99], [3.08, 12.42, 27.55], [6.2, 9.36, 27.52], [1.45, 7.53, 29.08], [4.62, 11.06, 29.12], [5.69, 6.74, 30.52], [3.54, 8.81, 30.46], [4.65, 7.68, 32.57], [1.67, 16.86, 7.0], [0.49, 16.09, 9.03], [2.63, 18.13, 9.12], [4.74, 16.86, 10.49], [1.56, 14.16, 10.44], [3.12, 15.51, 12.01], [0.0, 0.04, 12.06], [4.44, 13.97, 13.59], [1.76, 17.07, 13.59], [3.1, 18.63, 15.14], [6.21, 15.52, 15.14], [1.55, 13.76, 16.69], [4.66, 17.29, 16.69], [6.21, 18.63, 18.24], [3.1, 15.52, 18.24], [1.34, 17.07, 19.79], [4.87, 13.97, 19.79], [6.21, 15.52, 21.34], [3.1, 18.63, 21.34], [4.66, 16.86, 22.89], [1.55, 14.18, 22.89], [3.1, 15.52, 24.44], [6.21, 18.63, 24.44], [4.44, 13.97, 25.99], [1.76, 17.07, 25.99], [3.08, 18.62, 27.56], [-0.01, 15.57, 27.53], [1.47, 13.75, 29.08], [4.62, 17.27, 29.14], [5.72, 12.93, 30.5], [3.58, 15.01, 30.48], [4.63, 13.77, 32.56], [5.92, 7.8, 56.99], [0.72, 9.67, 55.79], [0.72, 9.67, 53.35], [5.92, 7.81, 52.15], [0.71, 9.67, 48.85], [5.91, 7.81, 47.64], [5.91, 7.81, 45.21], [0.71, 9.67, 44.01], [5.92, 7.81, 40.71], [0.72, 9.67, 39.51], [0.73, 9.68, 37.08], [5.93, 7.8, 35.91], [5.92, 11.53, 56.99], [0.72, 13.39, 55.79], [0.72, 13.39, 53.35], [5.92, 11.53, 52.15], [0.71, 13.39, 48.85], [5.91, 11.53, 47.64], [5.91, 11.53, 45.21], [0.71, 13.4, 44.01], [5.92, 11.53, 40.71], [0.71, 13.39, 39.51], [0.71, 13.39, 37.08], [5.92, 11.54, 35.86], [2.82, 9.67, 56.99], [3.83, 11.53, 55.79], [3.83, 11.53, 53.35], [2.82, 9.67, 52.15], [3.82, 11.53, 48.85], [2.81, 9.67, 47.64], [2.8, 9.67, 45.21], [3.81, 11.53, 44.01], [2.81, 9.67, 40.71], [3.82, 11.53, 39.5], [3.82, 11.53, 37.07], [2.82, 9.67, 35.86], [5.92, 15.25, 56.99], [0.72, 17.12, 55.79], [0.72, 17.12, 53.35], [5.92, 15.26, 52.15], [0.71, 17.12, 48.85], [5.91, 15.26, 47.64], [5.91, 15.26, 45.21], [0.71, 17.12, 44.01], [5.92, 15.26, 40.71], [0.72, 17.12, 39.51], [0.73, 17.11, 37.09], [5.92, 15.26, 35.88], [2.82, 13.39, 56.99], [3.83, 15.25, 55.79], [3.83, 15.26, 53.35], [2.82, 13.39, 52.15], [3.82, 15.26, 48.85], [2.81, 13.39, 47.64], [2.8, 13.4, 45.21], [3.81, 15.26, 44.01], [2.81, 13.39, 40.71], [3.82, 15.26, 39.5], [3.82, 15.26, 37.08], [2.81, 13.4, 35.89], [5.92, 0.35, 56.99], [0.72, 2.22, 55.79], [0.72, 2.22, 53.35], [5.92, 0.36, 52.15], [0.71, 2.22, 48.85], [5.91, 0.35, 47.64], [5.91, 0.36, 45.21], [0.71, 2.22, 44.01], [5.92, 0.36, 40.71], [0.72, 2.22, 39.51], [0.71, 2.23, 37.08], [5.92, 0.35, 35.89], [2.82, 17.12, 56.99], [3.83, 0.35, 55.79], [3.83, 0.36, 53.35], [2.82, 17.12, 52.15], [3.82, 0.36, 48.85], [2.81, 17.12, 47.64], [2.8, 17.12, 45.21], [3.81, 0.36, 44.01], [2.81, 17.12, 40.71], [3.82, 0.36, 39.5], [3.81, 0.35, 37.07], [2.81, 17.12, 35.86], [5.92, 4.08, 56.99], [0.72, 5.94, 55.79], [0.72, 5.94, 53.35], [5.92, 4.08, 52.15], [0.71, 5.94, 48.85], [5.91, 4.08, 47.64], [5.91, 4.08, 45.21], [0.71, 5.95, 44.01], [5.92, 4.08, 40.71], [0.72, 5.94, 39.51], [0.73, 5.92, 37.09], [5.92, 4.08, 35.86], [2.82, 2.22, 56.99], [3.83, 4.08, 55.79], [3.83, 4.08, 53.35], [2.82, 2.22, 52.15], [3.82, 4.08, 48.85], [2.81, 2.22, 47.64], [2.8, 2.22, 45.21], [3.81, 4.08, 44.01], [2.81, 2.22, 40.71], [3.82, 4.08, 39.5], [3.82, 4.08, 37.08], [2.81, 2.22, 35.88], [2.82, 5.94, 56.99], [3.83, 7.8, 55.79], [3.83, 7.81, 53.35], [2.82, 5.94, 52.15], [3.82, 7.81, 48.85], [2.81, 5.94, 47.64], [2.8, 5.94, 45.21], [3.81, 7.81, 44.01], [2.81, 5.94, 40.71], [3.82, 7.81, 39.5], [3.81, 7.81, 37.07], [2.81, 5.94, 35.87]], "largest_force_eV_per_A": 0.044}, "run_times": ["structure search with the learned potential PET-MAD and D3 (216 atoms): 319 s on 16 vCPUs (AMD EPYC).", "r²SCAN+rVV10 potentials and edges of a bulk crystal in our DFT code, 2 runs (8 atoms): 7 s each on 16 vCPUs (AMD EPYC, Intel Xeon).", "HSE06 band edges of a bulk crystal in our DFT code, 2 runs (8 atoms): 7 to 14 s each on 16 vCPUs (AMD EPYC).", "r²SCAN+rVV10 relaxation of a slab in our DFT code (216 atoms): 972 s on 60 vCPUs (AMD EPYC).", "r²SCAN+rVV10 single point of a slab in our DFT code (216 atoms): 520 s on 60 vCPUs (AMD EPYC).", "r²SCAN+rVV10 relaxation of a slab in our DFT code, 2 runs (96 to 120 atoms): 147 to 281 s each on 16 vCPUs (AMD EPYC).", "r²SCAN+rVV10 single point of a slab in our DFT code, 2 runs (96 to 120 atoms): 204 to 207 s each on 16 vCPUs (AMD EPYC)."]}